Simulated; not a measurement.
{"formula": "Gd6IrO12", "space_group": "R-3", "property": "orbital make-up of the electronic states", "method": {"name": "r²SCAN, with Löwdin's projections of the states", "program": "our DFT code", "known_error": "In our tests on 61 crystals, our DFT code and VASP agreed within 0.05 eV on a centre and 1 point on a share nine times in ten, but another choice of orbitals often changes a share by 10 to 60% of itself, and typically moves a centre by 0.1 eV, or by 0.3 for an early metal's d and 0.7 for a metal's p."}, "notes": ["Our DFT code projects the states on free atoms' orbitals, made orthogonal by Löwdin's method, and our own script averages over energy, so counts and shares are approximate.", "A shell's centre is the mean energy of the middle 80% of its filled states, over all its element's atoms, and its marks are the means around their 10% and 90% points. Its count includes its share of the bonds, so a formally empty shell has one too.", "What a shell has below the lowest energy that is counted, as in the 2s bands of N, O and F, is left out, so its count can be short.", "r²SCAN puts Gd's filled 4f states about 3 eV too high, and its empty ones too low.", "Energies are from the valence-band top, and states are counted down to −12 eV. A shell may have gaps between its marks, so its centre is a mean and needn't be a level. Weight in a distant band can pull a mark far out, and the centre too.", "The shares of the highest filled and the lowest empty state are means over any states that are degenerate with them. Those within 0.3 eV can differ, since a flatter band nearby can outweigh that state.", "The rest of the states lies in shells that aren't named, such as most elements' outer s, or in no orbital, as between the atoms. Most metals' empty p shells aren't projected on, so their neighbours' counts and shares take in part of that weight.", "The d shell of Gd is wide enough to take in part of the neighbours' states, so its weight in the filled states can be too high.", "These states are calculated without spin–orbit coupling, which would split Gd 4f and Ir 5d.", "The remaining notes are on the crystal's structure and ground state.", "With spin–orbit coupling a gap in r²SCAN is usually too narrow, so it needn't be nearer the real one than the gap without.", "The magnetic orders were compared without spin–orbit coupling, which is strong on Ir, and can change which is lowest.", "r²SCAN can choose the wrong magnetic order, or give one to a crystal that really has none."], "caution": "The crystal's structure or ground state is in some doubt; see the notes after the results.", "values": {"filled_shells": {"Gd 5d": {"electrons_per_atom": 1.2, "centre_eV": -2.5, "lower_mark_eV": -4.1, "upper_mark_eV": -1.1}, "Gd 4f": {"electrons_per_atom": 7.1, "centre_eV": -2.23, "lower_mark_eV": -2.7, "upper_mark_eV": -1.5}, "Ir 5d": {"electrons_per_atom": 6.0, "centre_eV": -4.76, "lower_mark_eV": -6.1, "upper_mark_eV": -0.4}, "O 2p": {"electrons_per_atom": 4.9, "centre_eV": -2.1, "lower_mark_eV": -4.5, "upper_mark_eV": -0.6}}, "shares_within_0.3_eV_of_the_valence_band_top_percent": {"O 2p": 70, "Ir 5d": 15, "Gd 4f": 9, "Gd 5d": 3, "the rest": 3}, "shares_within_0.3_eV_of_the_conduction_band_bottom_percent": {"Ir 5d": 50, "O 2p": 41, "Gd 5d": 4, "Gd 4f": 1, "the rest": 3}, "shares_of_the_highest_filled_state_percent": {"O 2p": 72, "Ir 5d": 14, "Gd 4f": 9, "Gd 5d": 2, "the rest": 3}, "shares_of_the_lowest_empty_state_percent": {"Ir 5d": 52, "O 2p": 39, "Gd 5d": 5, "Gd 4f": 1, "the rest": 4}}, "structure": {"cell": {"a": 9.893, "c": 9.472}, "sites": [["Gd", "18f", 0.0446, 0.2557, 0.645], ["Ir", "3a", 0, 0, 0], ["O", "18f", 0.0345, 0.2248, 0.402], ["O", "18f", 0.0417, 0.1838, 0.8906]], "relaxed_in": "r²SCAN", "starting_structure": "a guess, made by putting other elements into another crystal's structure, and relaxing or resizing it with learned potentials"}, "ground_state": {"method": "r²SCAN", "program": "our DFT code", "energy_above_hull_meV_per_atom": 0, "magnetic_order": "antiferromagnetic"}, "notes_on_the_results": {"notes": ["The remaining notes are on the crystal's structure and ground state.", "The ground state's band edges weren't searched for again with spin–orbit coupling, so its gap with that may be too wide.", "Without a U, the gap in r²SCAN of a compound with moments on an open d shell can be several times too narrow."]}, "run_times": {"this_property": ["Our DFT code, r²SCAN single point with density of states (38 atoms, 4×4×4 k-mesh, 7×7×7 k-mesh for the density of states, spin-polarised): 2.3 min on 16 vCPUs (AMD EPYC)."]}}